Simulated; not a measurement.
{"reaction": "Ru(chd)(CO)3 + H → Ru(cyclo[CH2CHCHCHCHCH])(CO)3 + H2", "what": "Abstraction in the gas: H takes H from C.", "abbreviations": {"chd": "1,3-cyclohexadiene, C6H8"}, "about": "One reaction of two uncharged molecules in the gas. The first is a precursor for atomic layer or chemical vapour deposition, a fragment of one or the product of its earlier exchanges, and the other a co-reactant, etchant, by-product or radical that it may meet. Such reactions run where doses overlap, and are only analogues of those on a surface. The reaction was listed by rule, so the same pair may react faster in another way, and its molecules may never have been made. Each is taken as a monomer, though some, such as BH3 and many of Al's, dimerise. Formulas show which atoms are joined, and no multiple bonds.", "method": {"program": "PySCF 2.15.1, in Gaussian basis sets with density fitting. Elements beyond Kr have scalar-relativistic core potentials, and lighter ones no relativity.", "search": "The learned potential OrbMol-v2 searched each molecule's shapes, conformers and spins. It sought the path from random guesses with the bonds half made, and by drawing the free molecules together, and followed each saddle down on both sides. Isomers of one complex are taken to interconvert freely.", "structures": "The lowest few forms of each molecule and the lowest path's saddles were relaxed in ωB97X-D3(BJ), in def2-TZVP with def2-SVP on C and H. So were that path's intermediates, and the reactants' complex and the deepest one where the potential binds them by over 34 kJ/mol, in one whole spin. That functional also gave the harmonic vibrations (by finite differences), the dipoles, the Mayer bond orders and the Hirshfeld charges, whose free atoms are spherical, spin-restricted Hartree–Fock ones.", "energies": "Single points on those structures in def2-TZVPD, with no counterpoise correction. ωB97M-V is the main method, and each molecule has the spin that is lowest in it. Open shells are unrestricted, and so is a singlet saddle, pair's complex or molecule with a partly filled d shell, where ωB97X-D3(BJ) finds that lower. Those states were tested for stability only in that functional, from which the others start. The d⁰ molecules of Cr, Ru and Os were tested too, unless a doubt says otherwise, but are taken as open shells only where all four functionals prefer that by 8 kJ/mol or more, since exact exchange favours it. Other singlet molecules are restricted and untested. r²SCAN has no exact exchange, and usually puts barriers too low. Spin–orbit coupling is left out, but for the levels of free O, OH and halogen atoms, which are from separate first-order PBE0 runs in our DFT code.", "thermal_terms": "Ideal gases at 1 bar, of rigid rotors with unscaled harmonic vibrations, each in one conformer. The entropy of modes under about 100 cm⁻¹ is damped by Grimme's formula. All the methods share these terms.", "rates": "Transition-state theory from the free reactants over each saddle, with Eckart's tunnelling. That is in series with their meeting, as hard spheres 5 Å across, and with the products' parting, by detailed balance with such a meeting (or for a single product, with its falling apart at kT/h). They're forward rates, in the limit of high pressure, with any complex in a steady state. An error of 10 kJ/mol changes one eightfold at 300 °C. The shared entropies' error can be tenfold too, and isn't in the spread."}, "known_errors": ["Against measurements on small molecules, ωB97M-V missed three of our five marks. Its reaction enthalpies are off by 7 kJ/mol on average (8%) in 27 cases with no transition metal, which passed, and by 20 (24%) in 14 with one, which missed. Its 16 rates of abstraction are off threefold on average, which passed. Its 12 other rates are off twentyfold, and their changes between like cases by 106%, which missed. The worst are its only two of transition metals: Ti(NMe2)4 with NH3 is ten million times too slow, for no known reason, and Fe(CO)4 with H2, which changes spin, 20,000 times too fast. Its 20 activation energies are off by 7 kJ/mol (42%), which missed. In that order CCSD(T), which lacks that Ti case, is off by 6%, 16%, elevenfold, eightfold and 21%. Four more cases have no calculated rate. Nearly all the rates are of silanes and germanes, and none is of Mo, W, Ru, Rh or Ir, nor of an exchange between centres, a silylation, an addition to an oxo or a transfer of O.", "In 47 random cases with a rate, most of them small, a separate search from other random starts gave one over ten times higher in 1 (2%), by 300,000 times, and over ten times lower in 2.", "DFT refines only the potential's lowest saddle for a stage, unless that fails. "], "molecules": {"Ru(chd)(CO)3": {"spin": "singlet", "reacting_bonds": ["C–H 1.10 Å, order 0.94"], "charges_e": ["Ru +0.28", "C -0.08"], "dipole_D": 2.26, "symmetry_number": 1}, "H": {"spin": "doublet", "dipole_D": 0.0, "symmetry_number": 1}, "Ru(cyclo[CH2CHCHCHCHCH])(CO)3": {"spin": "doublet", "charges_e": ["Ru +0.27"], "dipole_D": 2.91, "symmetry_number": 1}, "H2": {"spin": "singlet", "reacting_bonds": ["H–H 0.76 Å, order 1.00"], "dipole_D": 0.0, "symmetry_number": 2}}, "reaction_enthalpy_at_298_K_kJ_mol": {"ωB97M-V": -66.1, "PW6B95-D3(BJ)": -76.1, "PBE0-D3(BJ)": -62.4, "r²SCAN-D4": -83.6, "range": "21.2 kJ/mol, 29% of their mean size", "signs": "agree"}, "of_which_zero_point_kJ_mol": -10.9, "reaction_entropy_at_298_K_J_mol_K": 37.7, "ωB97M-V_reaction_free_energy_at_1_bar_kJ_mol": {"100 °C": -80.1, "200 °C": -84.0, "300 °C": -87.9, "400 °C": -91.9}, "paths": [{"whole_spin": "doublet", "tries": 176, "path": "The lowest found. A lower one may exist.", "stages": [{"saddle_between": "the reactants' complex and the products' complex, by descents on the potential, whose saddle is like this one", "imaginary_mode_cm-1": "1294i", "enthalpy_over_the_free_reactants_at_298_K_kJ_mol": {"ωB97M-V": 13.9, "PW6B95-D3(BJ)": 3.6, "PBE0-D3(BJ)": -0.3, "r²SCAN-D4": -17.1, "range": "31.0 kJ/mol, 355% of their mean size", "signs": "differ"}, "of_which_zero_point_kJ_mol": -6.9, "entropy_at_298_K_J_mol_K": -90.5, "parting": ["C–H 1.27 Å, order 0.57"], "forming": ["H–H 1.02 Å, order 0.40"], "charge_on_the_first_reactants_atoms_e": 0.05, "spin_on_them": 0.51, "structure_Å": "Ru 0.00 0.00 0.00; C -0.06 -0.49 2.12; H 0.80 -0.33 2.77; C -0.99 0.55 1.85; H -0.87 1.55 2.29; C -1.99 0.24 0.86; H -2.62 1.07 0.53; C -2.69 -1.11 0.92; H -3.49 -1.09 1.69; H -3.19 -1.31 -0.04; C -1.68 -2.21 1.23; H -1.75 -3.09 0.57; H -2.00 -2.70 2.36; C -0.28 -1.70 1.36; H 0.50 -2.46 1.43; C 0.08 1.79 -0.70; O 0.09 2.86 -1.11; C 1.90 -0.30 -0.21; O 3.01 -0.50 -0.31; C -0.61 -0.89 -1.59; O -1.02 -1.45 -2.49; H -2.31 -3.00 3.29"}], "lowest_complexes_found": [{"what": "the reactants' complex", "enthalpy_over_the_free_reactants_at_298_K_kJ_mol": {"ωB97M-V": -90.6, "PW6B95-D3(BJ)": -88.3, "PBE0-D3(BJ)": -87.2, "r²SCAN-D4": -101.7, "range": "14.5 kJ/mol, 16% of their mean size", "signs": "agree"}, "entropy_at_298_K_J_mol_K": -76.9, "parting": ["C–H 1.11 Å, order 0.92"], "forming": ["H–H 2.05 Å, order 0.00"], "other_bonds_between_the_two": ["Ru–H 1.62 Å, order 0.84"], "charge_on_the_first_reactants_atoms_e": 0.1, "spin_on_them": 0.99}]}], "rates": {"°C": [100, 200, 300, 400], "log10_rate_constant_cm3_per_molecule_and_s": {"ωB97M-V": [-12.7, -12.2, -11.9, -11.6], "PW6B95-D3(BJ)": [-11.3, -11.2, -11.0, -10.9], "PBE0-D3(BJ)": [-10.9, -10.8, -10.7, -10.6], "r²SCAN-D4": [-9.0, -9.2, -9.3, -9.4], "range": [3.7, 3.0, 2.6, 2.2]}, "ωB97M-V_log10_chance_per_collision": [-4.0, -3.6, -3.3, -3.1], "ωB97M-V_limited_at_300_°C_by": "a saddle", "ωB97M-V_tunnelling_factor_at_the_highest_saddle": [2.7, 1.9, 1.5, 1.4]}, "run_times": ["search over shapes, conformers and spins, with the learned potential OrbMol-v2, 3 runs (2 to 21 atoms): 12 to 137 s each on 4 vCPUs (AMD EPYC, Intel Xeon).", "ωB97X-D3(BJ) relaxations and vibrations, and single points in four functionals, in PySCF, 2 runs (20 to 21 atoms): 2,688 to 5,405 s each on 16 vCPUs (AMD EPYC).", "ωB97X-D3(BJ) relaxations and vibrations, and single points in four functionals, in PySCF, 2 runs (1 to 2 atoms): 3 to 8 s each on 4 vCPUs (AMD EPYC).", "search for a reaction's path, with the learned potential OrbMol-v2, 2 runs (22 atoms): 430 to 980 s each on 16 vCPUs (AMD EPYC, Intel Xeon).", "ωB97X-D3(BJ) saddle search and vibrations, and single points in four functionals, in PySCF (22 atoms): 2,456 s on 16 vCPUs (AMD EPYC).", "ωB97X-D3(BJ) relaxation of a complex, its vibrations, and single points in four functionals, in PySCF (22 atoms): 4,018 s on 16 vCPUs (AMD EPYC)."]}